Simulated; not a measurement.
{"material": "Pm-3m YbIn(100) on I4₁/a SrWO₄(001)", "family": "metals on semiconductors and insulators", "design": {"substrate": "SrWO4", "film": "YbIn", "fit": 1}, "method": "One abrupt interface between two stoichiometric slabs in vacuum, at 0 K, with the film strained to the substrate. Indices are on the axes of each space group's standard setting. Each crystal was relaxed beforehand in r²SCAN+rVV10 in VASP. The learned potential PET-MAD ranked its faces and endings, and with D3 chose the arrangement, and but for magnetic metals and some other magnets set the film's thinning and inner displacements and each slab's far face, which DFT holds as they are. r²SCAN+rVV10 in our DFT code (PAW, 480 eV, dipole correction) relaxed up to 6 Å on each side of the interface, and the same atoms of each slab alone, for up to three pairs of endings. The values are those of the pair with the highest work of separation less the cost of its two cuts, which is the potential's less what the bare slabs gain in DFT. Band edges are those of the unstrained bulk crystals in HSE06, plus any spin–orbit shift from r²SCAN in VASP, lined up by the atoms' potentials in each slab's middle, and followed to the interface along any field there.", "check_against_measurements": {"summary": "The barriers were compared with published measurements on 249 pairs, whatever face was measured and with a pair's two barriers related by its measured gap, and were 0.45 eV off for electrons and 0.53 for holes (root mean square), with the largest misses on wide gaps. Their differences between two substrates under one metal beat predicting none, though for electrons only narrowly without the gaps of over 5 eV, but those between two metals on one substrate didn't: they were 0.44 eV off against 0.38, though 70% of those measured at 0.2 eV or more had the right sign. The works were compared with those of 62 pairs, mostly from liquid drops on ceramics or glass and then raised by 28% (the median by which the solid metals' calculated surface energies exceed their liquids' measured surface tensions), and were 0.76 J/m² too high on average, most of all on nitrides, SiC and diamond, and their differences were worse than predicting none (1.04 against 0.54 J/m²). The dipole is unchecked. Where two metals' barriers were calculated to differ by 0.65 eV or more, the measured difference was typically a third of that, so a ranking of metals is the calculation's, and may not hold in real contacts. The 25 electron barriers that were calculated at 0.6 eV or less, with 1.5 eV or more for holes, were 0.5 eV too low on average. About a fifth of the library was added after this comparison: most of its magnets, ordered alloys and semimetals, every crystal of over 24 atoms, and those with Pr, Nd or a noble gas. Eleven electron barriers with those metals, seven of them Cr's, were then 0.77 eV off, or 0.43 without Cr on BN, which was 2.2 eV too low. Three more were stopped unfinished.", "properties": {"electron barrier": {"bar": "missed, with an error in a change of substrate of 0.63 eV, against a bar of 0.40 and 1.31 for predicting no change", "least_change_taken_as_resolved": "0.65 eV"}, "hole barrier": {"bar": "missed, with an error in a change of substrate of 0.80 eV, against a bar of 0.40 and 1.71 for predicting no change", "least_change_taken_as_resolved": "0.8 eV"}}, "failed": {"a barrier's change between two metals on one substrate": "an error of 0.44 eV, against a bar of 0.40 and 0.38 for predicting no change", "work of separation": "an error in a change of 1.04 J/m², against a bar of 0.45 and 0.54 for predicting no change"}}, "known_limit": "Against measurements of liquid metals on crystals with a gap, this method's works of separation did worse than predicting no change. They are those of ideal, clean faces, and can be many times the measured ones, above all on diamond, SiC and nitrides. Our DFT code often warns that a k-mesh, which is shifted off Γ, lacks the crystal's symmetry. For 107 bulk crystals with that warning, the HSE06 gaps were within 0.1 eV of VASP's. Its effect on the slabs is untested.", "warnings": ["Nothing tests how far the two crystals would react in time, or whether this interface could be grown. Other faces, endings or oxygen contents can give very different values."], "caution": "Some of these results are doubtful; see the notes after them.", "substrate": {"formula": "SrWO4", "space_group": "I4_1/a", "lattice_lengths_A": [5.406, 5.406, 11.843], "face": "(001)", "cells_in_the_ending": 1, "outer_planes_before_relaxing": "O₂, SrW at 1.0 Å, O₂ at 2.0 Å, O₂ at 3.0 Å", "on_the_relaxed_bare_face": "each element's outermost atom lies at a depth of 0.0 Å for O, 0.9 Å for Sr and 1.0 Å for W", "hse06_gap_eV": 5.95, "r2scan_rvv10_gap_without_spin_orbit_coupling_eV": 4.91, "spin_orbit_coupling_included": true, "bare_ionisation_energy_eV": 8.27, "bare_electron_affinity_eV": 2.32}, "film": {"formula": "YbIn", "space_group": "Pm-3m", "lattice_lengths_A": [3.741, 3.741, 3.741], "face": "(100)", "cells_in_the_ending": 1, "outer_planes_before_relaxing": "Yb, In at 1.9 Å", "on_the_relaxed_bare_face": "each element's outermost atom lies at a depth of 0.0 Å for Yb and 1.7 Å for In", "note": "The lattice lengths are the unstrained crystal's, and the bare levels the strained film's.", "bare_work_function_eV": 2.95}, "fit": "2 cells of YbIn(100) on 1 of SrWO₄(001), with [01-1] along [100], in 29.2 Å² and 58 atoms; the film is strained by +2.2% and +2.2% in the plane and −2.8% along its normal", "values": {"electron_barrier_eV": 0.48, "hole_barrier_eV": 5.47, "work_of_separation_J_per_m2": 2.04, "shortest_distance_across_A": 2.25, "interface_dipole_eV": 0.15}, "standard_errors": {}, "definitions": {"electron_barrier_eV": "The substrate's conduction edge less the Fermi level.", "hole_barrier_eV": "The Fermi level less the substrate's valence edge.", "work_of_separation_J_per_m2": "The energy to part the interface into two relaxed slabs, with the film still strained.", "shortest_distance_across_A": "The shortest distance between an atom of the substrate and one of the film.", "interface_dipole_eV": "How far joining raises the film's levels against the substrate's, from where a common vacuum level puts them."}, "search": ["the learned potential PET-MAD, with D3's dispersion, relaxed 32 placings of 2 pairs of endings, and has a work of separation of 1.24 J/m² for this one", "SrWO₄ ends, before relaxing and in one cell of its face, in O₂, SrW at 1.0 Å, O₂ at 2.0 Å, O₂ at 3.0 Å", "YbIn ends, before relaxing and in one cell of its face, in Yb, In at 1.9 Å", "the potential has no spin, and was given Ca in place of Yb"], "other_endings": ["in the same DFT with YbIn ending in In, Yb at 1.9 Å, which ranks 1.56 J/m² behind: electron barrier 0.92 eV, hole barrier 5.03 eV, dipole +0.93 eV and work of separation 0.46 J/m², with a bare work function of 4.18 eV for YbIn and In–O nearest across (its joined cell's furthest atom, of W, moved 0.18 Å)"], "bonding": "shortest distance across 2.25 Å (Yb–O, the film's atom first); contacts within 1.17 times their covalent radii and 0.7 Å of both atoms' shortest: Yb–O 20.5 per nm² at 2.25–2.46 Å", "structure": {"cell_A": [[5.406, 0.0, 0.0], [0.0, 5.406, 0.0], [0.0, 0.0, 48.0]], "symbols": "O O Sr W O O O O Sr W O O O O Sr W O O O O Sr W O O O O Sr W O O O O Sr W O O O O Sr W O O In Yb In Yb In Yb In Yb In Yb In Yb In Yb In Yb", "substrate_atoms": 42, "positions_from_the_learned_potential_A": [[0.85, 4.23, 6.75], [4.55, 1.18, 6.75], [2.7, 2.7, 7.7], [5.4, 0.0, 7.75], [4.11, 4.53, 8.67], [1.29, 0.87, 8.67], [1.27, 3.52, 9.66], [4.13, 1.89, 9.66], [2.7, 0.0, 10.63], [5.4, 2.7, 10.62], [4.63, 3.96, 11.62], [0.78, 1.45, 11.62], [3.48, 1.43, 12.62], [1.93, 3.98, 12.62], [0.0, 0.0, 13.61], [2.7, 2.7, 13.61], [1.43, 1.93, 14.6], [3.98, 3.48, 14.6], [3.98, 0.78, 15.58], [1.43, 4.63, 15.58], [0.0, 2.7, 16.57], [2.7, 0.0, 16.57], [1.93, 1.27, 17.56], [3.48, 4.13, 17.56], [0.78, 4.13, 18.54], [4.63, 1.27, 18.54], [2.7, 2.7, 19.53], [0.0, 0.0, 19.53], [4.13, 4.63, 20.52], [1.27, 0.78, 20.52], [1.29, 3.5, 21.55], [4.12, 1.91, 21.55], [2.7, 0.0, 22.46], [5.4, 2.71, 22.49], [4.6, 3.96, 23.48], [0.8, 1.46, 23.49], [3.51, 1.42, 24.62], [1.9, 3.99, 24.63], [5.4, 5.4, 25.34], [2.7, 2.7, 25.57], [1.5, 1.7, 26.55], [3.91, 3.68, 26.54], [5.4, 5.4, 41.25], [5.4, 2.7, 39.46], [5.4, 5.4, 37.62], [5.4, 2.7, 35.67], [5.4, 5.4, 33.85], [5.4, 2.7, 31.94], [5.39, 5.39, 29.93], [0.0, 2.69, 28.12], [2.7, 2.7, 41.25], [2.7, 5.4, 39.46], [2.7, 2.7, 37.62], [2.7, 5.4, 35.67], [2.7, 2.7, 33.85], [2.69, 0.0, 31.93], [2.71, 2.71, 30.09], [2.69, 5.41, 28.08]], "relaxed_positions_A": [[0.85, 4.23, 6.75], [4.55, 1.18, 6.75], [2.7, 2.7, 7.7], [5.4, 0.0, 7.75], [4.11, 4.53, 8.67], [1.29, 0.87, 8.67], [1.27, 3.52, 9.66], [4.13, 1.89, 9.66], [2.7, 0.0, 10.63], [5.4, 2.7, 10.62], [4.63, 3.96, 11.62], [0.78, 1.45, 11.62], [3.48, 1.43, 12.62], [1.93, 3.98, 12.62], [0.0, 0.0, 13.61], [2.7, 2.7, 13.61], [1.43, 1.93, 14.6], [3.98, 3.48, 14.6], [3.98, 0.78, 15.58], [1.43, 4.63, 15.58], [0.0, 2.7, 16.57], [2.7, 0.0, 16.57], [1.93, 1.27, 17.56], [3.48, 4.13, 17.56], [0.78, 4.13, 18.54], [4.63, 1.27, 18.54], [2.7, 2.7, 19.53], [0.0, 0.0, 19.53], [4.13, 4.63, 20.52], [1.27, 0.78, 20.52], [1.36, 3.48, 21.56], [4.13, 1.91, 21.42], [2.76, 0.1, 22.51], [5.4, 2.68, 22.42], [4.64, 3.95, 23.4], [0.7, 1.38, 23.41], [3.37, 1.39, 24.68], [1.43, 3.78, 26.6], [5.34, 5.3, 25.36], [2.72, 2.41, 26.07], [1.38, 1.23, 26.7], [4.01, 3.68, 26.54], [5.38, 5.26, 40.83], [5.39, 2.56, 39.04], [5.38, 5.26, 37.2], [5.38, 2.56, 35.25], [5.38, 5.26, 33.43], [5.41, 2.58, 31.67], [5.33, 5.32, 29.88], [0.02, 2.63, 27.94], [2.68, 2.56, 40.83], [2.68, 5.26, 39.04], [2.68, 2.56, 37.2], [2.68, 5.26, 35.25], [2.68, 2.56, 33.43], [2.66, -0.17, 31.67], [2.72, 2.5, 29.94], [2.61, 5.17, 27.92]], "largest_force_eV_per_A": 0.032}, "notes_on_the_results": {"warnings": ["The joined cell has rearranged, moving an atom of O in SrWO₄ by 2.2 Å, and another search could end elsewhere."]}, "run_times": ["structure search with the learned potential PET-MAD and D3 (58 atoms): 160 s on 16 vCPUs (Intel Xeon).", "r²SCAN+rVV10 potentials and edges of a bulk crystal in our DFT code (12 atoms): 6 s on 16 vCPUs (AMD EPYC).", "HSE06 band edges of a bulk crystal in our DFT code (12 atoms): 15 s on 16 vCPUs (Intel Xeon).", "r²SCAN+rVV10 relaxation of a slab in our DFT code, 4 runs (16 to 58 atoms): 145 to 3,361 s each on 16 vCPUs (Intel Xeon).", "r²SCAN+rVV10 single point of a slab in our DFT code, 4 runs (16 to 58 atoms): 82 to 1,514 s each on 16 vCPUs (Intel Xeon).", "r²SCAN+rVV10 relaxation of a slab in our DFT code (42 atoms): 38 s on 16 vCPUs (AMD EPYC).", "r²SCAN+rVV10 single point of a slab in our DFT code (42 atoms): 36 s on 16 vCPUs (AMD EPYC)."]}